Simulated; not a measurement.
{"property": "nucleation of a metal on a surface: a small cluster, flat against heaped", "metal": "Co", "atoms": 5, "substrate": "monolayer h-BN", "series": ["Co clusters on monolayer h-BN, by the number of atoms", "Clusters of 5 atoms on monolayer h-BN, by the metal", "Clusters of 5 Co atoms, by the substrate"], "slab": "It's one free-standing layer. Its cell has 50 atoms.", "method": "Plane-wave PAW DFT, with a dipole correction, a 2×2 k-mesh and 0.03 eV of Gaussian smearing, from which the energies are extrapolated to none. r²SCAN+rVV10 (cutoff 510 eV) chose the structures. PBEsol (510 eV) and rev-vdW-DF2 (510 eV) relaxed those again wherever they give a value, with no wider search. Each of these has its own lattice constant. In the DFT code each final energy had a search for lower electronic states with collinear spins, which doesn't try every magnetic order. There is no spin–orbit, zero-point or thermal term, and no vibrations were calculated. The free atom is in each method's lowest state, which needn't be the real atom's.", "search": "The learned potentials PET-MAD-S v1.6.0 and PET-OMat-S v1.0.0 (with D3) and a third one relaxed 470 random, grown and altered starts, and any that split or came within 4.3 Å of its periodic image was dropped. r²SCAN+rVV10 at 450 eV on a 1×1 k-mesh shifted off Γ began to relax 22 of their low structures, and went on with 8, of which 3 had the full settings. A potential also chose some of the relaxations' steps, but every structure here ends on DFT's own forces (at most 0.06 eV/Å, or 0.08 in the other relaxed methods).", "definitions": "A cluster is heaped if an atom sits on top of others, or stands over 1.2 Å above one and clearly further from the slab, so an upright one counts. Any other is called flat, and can be tilted, puckered or even three-dimensional. Either may be a saddle. One under which a bond of the slab has parted counts apart, as reacted. Reactions, alloying and defects weren't searched for. But for their difference, the energies are of the lower of flat and heaped, and a positive binding is a gain.", "known_errors": "This method missed our own marks against measurements. In r²SCAN+rVV10, dimers' binding on metals had a median error of 47% (0.09 eV; always guessing the measured median gives 34%), too strong in 6 of 14, with the right sign in 10 of 11 changes over 0.1 eV. Lone atoms' binding, nearly all on metals, had a median error of 26% (0.53 eV; always guessing the measured median gives 15%), too strong in 21 of 26, with the right sign in 48 of 62 changes over 0.1 eV. Whether the flat cluster of six is the lower gave the observed wetting in 50 of 59 pairs, and wrongly said 'wets' in 9 and 'does not wet' in 0, while guessing that metals alone are wetted gets 50. No nitride, silica or passivated face was among these. A search of twice the effort from another seed, on 25 random pairs of this sort, ended over 0.1 eV lower for 8 of 129 structures and as much higher for 1 (by at most 1.2 eV, or 11% of that one's binding against free atoms). It found 6 forms that the first hadn't, and missed 3. With a denser mesh (and a metal one layer thicker) or a wider sheet, the binding per atom of 12 clusters of four against free atoms moved by at most 0.09 eV (2%). Heaped less flat moved by at most 0.11 eV (10% of its mean size), but for one case whose new search missed the lowest heap, by 2.0 eV.", "note": "Its flat form's atoms differ in height by 1.0 Å, so that form isn't a level layer.", "energies_eV": {"heaped less flat, for the whole cluster (positive if flat is lower)": {"r²SCAN+rVV10": -0.82}, "binding per atom, against lone adatoms": {"r²SCAN+rVV10": 1.61}, "binding of the last atom, against a lone adatom": {"r²SCAN+rVV10": 2.54}, "energy per atom over the bulk metal": {"r²SCAN+rVV10": 2.53, "PBEsol": 2.64, "rev-vdW-DF2": 2.48}, "binding per atom, against free atoms": {"r²SCAN+rVV10": 2.36, "PBEsol": 3.18, "rev-vdW-DF2": 2.69}, "binding against two clusters, of 3 and 2 atoms": {"r²SCAN+rVV10": 3.06, "PBEsol": 3.98, "rev-vdW-DF2": 3.41}}, "agreement_on_the_sign": {"binding per atom, against lone adatoms": "all 3 methods agree"}, "changes_of_form": ["In PBEsol the flat cluster became heaped.", "In rev-vdW-DF2 the flat cluster became heaped.", "Of the flat structures that r²SCAN+rVV10 followed, 7 became heaped. So the one that is given may be barely stable, or a saddle."], "structures_in_r²SCAN+rVV10": {"surface_cell_ang": [[12.5, 0.0], [6.25, 10.82]], "flat": {"shape": "three-dimensional", "raised_atoms": 0, "distances_between_neighbours_ang": [2.27, 2.31, 2.31, 2.32, 2.35, 2.36], "each_atom's_nearest_in_the_slab_ang": ["N 3.39", "N 2.27, B 2.57", "N 3.27", "N 3.38", "N 2.18"], "heights_over_the_clean_slab's_highest_atom_but_H_ang": [3.27, 2.32, 3.11, 3.25, 2.23], "largest_move_of_a_slab_atom_but_H_ang": 0.15, "bader_charge_e": 0.16, "atoms'_Hirshfeld_moments_muB": [2.3, 2.1, 2.3, 2.2, 2.0], "moment_of_the_cell_muB": 11.0, "highest_filled_and_lowest_empty_level_on_the_mesh_from_the_vacuum_eV": [-3.98, -3.0], "binding_within_the_cluster_lifted_off_and_frozen_eV": 9.63, "binding_of_that_frozen_cluster_to_the_slab_eV": 1.35, "distance_to_its_periodic_image_ang": 8.2, "atoms_from_its_middle_ang": ["Co -0.74 0.41 0.43", "Co 0.40 -1.36 -0.52", "Co 1.61 0.44 0.28", "Co -1.70 -1.65 0.41", "Co 0.43 2.16 -0.61"], "nearest_slab_atoms_ang": ["N 0.40 2.55 -2.75", "N 0.40 -1.77 -2.75", "B 0.40 -0.32 -2.86", "B 1.66 1.82 -2.84", "B -0.87 1.82 -2.82", "B -0.86 -2.50 -2.81", "B 1.66 -2.50 -2.80", "B 0.40 4.01 -2.78", "N 1.65 0.39 -2.99", "N -0.86 0.39 -2.95", "N 2.90 2.56 -2.86", "N -2.10 -1.78 -2.94"]}, "heaped": {"shape": "three-dimensional", "raised_atoms": 2, "distances_between_neighbours_ang": [2.27, 2.29, 2.3, 2.3, 2.31, 2.38, 2.38, 2.38, 2.38], "each_atom's_nearest_in_the_slab_ang": ["N 2.03", "N 2.05, B 2.33, B 2.33", "B 4.08", "N 2.03", "B 3.46"], "heights_over_the_clean_slab's_highest_atom_but_H_ang": [2.25, 2.14, 4.12, 2.25, 3.74], "largest_move_of_a_slab_atom_but_H_ang": 0.34, "bader_charge_e": 0.46, "atoms'_Hirshfeld_moments_muB": [1.6, 1.8, 1.9, 1.6, 2.2], "moment_of_the_cell_muB": 9.0, "highest_filled_and_lowest_empty_level_on_the_mesh_from_the_vacuum_eV": [-3.75, -2.97], "binding_within_the_cluster_lifted_off_and_frozen_eV": 10.54, "binding_of_that_frozen_cluster_to_the_slab_eV": 1.26, "distance_to_its_periodic_image_ang": 9.8, "atoms_from_its_middle_ang": ["Co -1.14 -0.34 -0.65", "Co 0.00 1.75 -0.76", "Co 0.00 0.60 1.22", "Co 1.14 -0.34 -0.65", "Co 0.00 -1.67 0.84"], "nearest_slab_atoms_ang": ["N -1.27 -0.31 -2.67", "N 1.27 -0.31 -2.67", "N 0.00 1.88 -2.81", "B -1.27 1.16 -2.62", "B 1.27 1.16 -2.62", "B 0.00 -1.06 -2.56", "B 0.00 3.32 -2.91", "B -2.52 -1.04 -2.83", "B 2.52 -1.04 -2.83", "N -2.52 1.87 -2.83", "N 2.52 1.87 -2.83", "N 0.00 -2.48 -2.86", "N -2.50 -2.47 -2.89", "N 2.50 -2.47 -2.89", "N -1.25 4.03 -2.93", "N 1.26 4.03 -2.93"]}}, "lone_adatom": {"binding_against_the_free_atom_eV": {"r²SCAN+rVV10": 0.75, "PBEsol": 0.9}, "in_r²SCAN+rVV10": {"each_atom's_nearest_in_the_slab_ang": ["B 2.33, N 2.34, B 2.34, N 2.34, B 2.34, N 2.35"], "heights_over_the_clean_slab's_highest_atom_but_H_ang": [1.82], "largest_move_of_a_slab_atom_but_H_ang": 0.03, "bader_charge_e": 0.12, "atoms'_Hirshfeld_moments_muB": [2.8], "moment_of_the_cell_muB": 3.0, "highest_filled_and_lowest_empty_level_on_the_mesh_from_the_vacuum_eV": [-4.1, -2.24]}}, "free_atom's_unpaired_electrons": {"r²SCAN+rVV10": 3.0, "PBEsol": 3.0, "rev-vdW-DF2": 3.0, "HSE06+D3(BJ)": 3.0}, "bulk_metal_cohesive_energy_eV": {"r²SCAN+rVV10": 4.89, "PBEsol": 5.82, "rev-vdW-DF2": 5.17}, "fcc_Co_over_the_hcp_that_is_the_reference_eV": {"r²SCAN+rVV10": -0.04, "PBEsol": 0.02, "rev-vdW-DF2": 0.02}, "clean_slab_in_r²SCAN+rVV10": {"band_edges_from_the_vacuum_on_a_3x3_mesh_through_Gamma_eV": [-6.04, -0.84]}, "other_runs": "Those of the lone adatom, the clean slab and the other references are in this pair's record of two atoms, and each smaller cluster's in its own.", "run_times": ["relaxations with a learned potential, and not DFT, 4 runs (55 atoms): 2 to 20 s each on one shared H100.", "search for a cluster's structures on the learned potential PET-MAD-S v1.6.0 (55 atoms): 188 s on 8 vCPUs (Intel Xeon).", "search for a cluster's structures on the learned potential PET-OMat-S v1.0.0 (55 atoms): 186 s on 8 vCPUs (AMD EPYC).", "r²SCAN+rVV10 points of a first look at a cluster (first steps chosen on PET-MAD-S v1.6.0, corrected to them), in the DFT code, 7 runs (55 atoms): 70 to 160 s each on 8 vCPUs (AMD EPYC).", "r²SCAN+rVV10 points of a first look at a cluster (first steps chosen on PET-OMat-S v1.0.0, corrected to them), in the DFT code, 9 runs (55 atoms): 83 to 234 s each on 8 vCPUs (AMD EPYC, Intel Xeon).", "r²SCAN+rVV10 points of a first look at a cluster, in the DFT code, 6 runs (55 atoms): 82 to 162 s each on 8 vCPUs (AMD EPYC, Intel Xeon).", "r²SCAN+rVV10 points that relax a cluster (first steps chosen on PET-OMat-S v1.0.0, corrected to them), in the DFT code, 3 runs (55 atoms): 278 to 845 s each on 8 vCPUs (AMD EPYC).", "r²SCAN+rVV10 points that relax a cluster (first steps chosen on PET-MAD-S v1.6.0, corrected to them), in the DFT code, 3 runs (55 atoms): 174 to 822 s each on 8 vCPUs (AMD EPYC, Intel Xeon).", "r²SCAN+rVV10 points that relax a cluster, in the DFT code, 2 runs (55 atoms): 208 to 279 s each on 8 vCPUs (AMD EPYC).", "r²SCAN+rVV10 points that relax a cluster, with the search for lower states (first steps chosen on PET-MAD-S v1.6.0, corrected to them), in the DFT code, 2 runs (55 atoms): 475 to 1,788 s each on 16 vCPUs (AMD EPYC).", "r²SCAN+rVV10 points that relax a cluster, with the search for lower states (first steps chosen on PET-OMat-S v1.0.0, corrected to them), in the DFT code (55 atoms): 693 s on 16 vCPUs (AMD EPYC).", "PBEsol points that relax a cluster, with the search for lower states (first steps chosen on PET-MAD-S v1.6.0, corrected to them), in the DFT code, 2 runs (55 atoms): 254 to 936 s each on 16 vCPUs (AMD EPYC, Intel Xeon).", "rev-vdW-DF2 points that relax a cluster, with the search for lower states (first steps chosen on PET-MAD-S v1.6.0, corrected to them), in the DFT code, 2 runs (55 atoms): 292 to 714 s each on 16 vCPUs (AMD EPYC, Intel Xeon).", "r²SCAN+rVV10 single points of a cluster lifted off its slab, with the search for lower states, in the DFT code, 2 runs (5 atoms): 361 to 832 s each on 8 vCPUs (AMD EPYC)."]}